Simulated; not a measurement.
{"series": "Adsorption of Hacac on NHx-ended silicon nitride, beyond DFT", "what_changes": "its form and face", "about": "These values are gathered from the members' own records, and the series may have further members that aren't given here. A pair of members is compared in the methods that have both. The methods disagree on it if two put it in opposite orders, each by more than any stated margin, and it's otherwise too close to tell if one is within that margin. Signs are counted likewise. A percentage is null where the mean size is within the margin. Agreement between methods doesn't show that they're right.", "quantities": [{"quantity": "adsorption energy, in eV", "methods_and_checks": ["Plane-wave PAW DFT, with one adsorbate in a periodic slab's cell. A learned potential proposed the poses, r²SCAN+rVV10 relaxed the best, and the other functionals took its lowest structure, which they relaxed again on metals and left as it was elsewhere, so another form may be lower in them. Each value is for the lowest structure found in which the adsorbate stays whole, counted from the clean slab and the free adsorbate, and is negative for binding. A member that reacted in every start, or in effect in its lowest structure, is missing. Reactions weren't searched for and no barrier was calculated, so a member with no remark on a lower product may be only metastable too. Members can also differ in their cell, as each one's coverage shows, and unlike surfaces in their slab's thickness and in how fully they're ended. The methods beyond DFT are single points on r²SCAN+rVV10's structures. The RPA takes the whole slab and PBEsol's orbitals, and rSE adds renormalised single excitations. A CCSD(T)-corrected value is RPA+rSE's on the slab, or failing that r²SCAN+rVV10's, plus CCSD(T)'s difference from it on a capped cluster."], "members": [{"member": "β-Si₃N₄(0001) with 6.0 NH₂ and 6.0 NH per nm²", "note": "0.7 per nm²; no bond to the surface; the search also met a lower product of a reaction, at -0.57 eV in r²SCAN+rVV10; in r²SCAN+rVV10 its class is unchecked against measurements; in CCSD(T) its class is unchecked against measurements", "CCSD(T)-corrected": -0.47, "RPA+rSE": -0.49, "RPA": -0.39, "r²SCAN+rVV10": -0.54, "rev-vdW-DF2": -0.46, "RPBE-D3": -0.54, "HSE06-D3": -0.54, "ωB97M-V": -0.57}, {"member": "amorphous Si₃N₄ with 4.3 NH₂ and 4.3 NH per nm²", "note": "0.9 per nm²; hydrogen-bonded; counted from a metastable form of the clean slab; in r²SCAN+rVV10 its class is unchecked against measurements; in CCSD(T) its class is unchecked against measurements", "CCSD(T)-corrected": -0.63, "RPA+rSE": -0.66, "RPA": -0.52, "r²SCAN+rVV10": -0.7, "rev-vdW-DF2": -0.63, "RPBE-D3": -0.71, "HSE06-D3": -0.75, "ωB97M-V": -0.75}], "agreement": {"margin": 0.05, "all methods": {"on_each_member's_sign": {"agree": 2, "disagree": 0}, "on_each_pair's_order": {"agree": 1, "disagree": 0}}, "RPA+rSE against CCSD(T)-corrected": {"on_each_member's_sign": {"agree": 2, "disagree": 0}, "on_each_pair's_order": {"agree": 1, "disagree": 0}, "mean_difference": -0.025, "mean_absolute_difference_as_percent_of_the_mean_size": 4.5, "mean_absolute_difference_in_changes_between_members_as_percent_of_their_mean_size": 6.3}, "RPA against CCSD(T)-corrected": {"on_each_member's_sign": {"agree": 2, "disagree": 0}, "on_each_pair's_order": {"agree": 1, "disagree": 0}, "mean_difference": 0.095, "mean_absolute_difference_as_percent_of_the_mean_size": 17.3, "mean_absolute_difference_in_changes_between_members_as_percent_of_their_mean_size": 18.8}, "r²SCAN+rVV10 against CCSD(T)-corrected": {"on_each_member's_sign": {"agree": 2, "disagree": 0}, "on_each_pair's_order": {"agree": 1, "disagree": 0}, "mean_difference": -0.07, "mean_absolute_difference_as_percent_of_the_mean_size": 12.7, "mean_absolute_difference_in_changes_between_members_as_percent_of_their_mean_size": 0.0}, "rev-vdW-DF2 against CCSD(T)-corrected": {"on_each_member's_sign": {"agree": 2, "disagree": 0}, "on_each_pair's_order": {"agree": 1, "disagree": 0}, "mean_difference": 0.005, "mean_absolute_difference_as_percent_of_the_mean_size": 0.9, "mean_absolute_difference_in_changes_between_members_as_percent_of_their_mean_size": 6.2}, "RPBE-D3 against CCSD(T)-corrected": {"on_each_member's_sign": {"agree": 2, "disagree": 0}, "on_each_pair's_order": {"agree": 1, "disagree": 0}, "mean_difference": -0.075, "mean_absolute_difference_as_percent_of_the_mean_size": 13.6, "mean_absolute_difference_in_changes_between_members_as_percent_of_their_mean_size": 6.2}, "HSE06-D3 against CCSD(T)-corrected": {"on_each_member's_sign": {"agree": 2, "disagree": 0}, "on_each_pair's_order": {"agree": 1, "disagree": 0}, "mean_difference": -0.095, "mean_absolute_difference_as_percent_of_the_mean_size": 17.3, "mean_absolute_difference_in_changes_between_members_as_percent_of_their_mean_size": 31.2}, "ωB97M-V against CCSD(T)-corrected": {"on_each_member's_sign": {"agree": 2, "disagree": 0}, "on_each_pair's_order": {"agree": 1, "disagree": 0}, "mean_difference": -0.11, "mean_absolute_difference_as_percent_of_the_mean_size": 20.0, "mean_absolute_difference_in_changes_between_members_as_percent_of_their_mean_size": 12.5}}}]}